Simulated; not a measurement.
{"formula": "Zr2Ir3Sn2", "space_group": "R3m", "property": "magnetic ground state among collinear orders", "method": {"name": "r²SCAN", "program": "dft", "known_error": "On metals with no moment on V to Ni or in an f shell in our tests, it told rightly whether a magnet has a net moment or is an antiferromagnet in 4 of 7, gave moments to 7 of 18 that have no magnetic order, and made weak magnets' moments several times too large. Its competing phases and elements may have used any of our builds. Put on one zero, their energies agreed within 0.13 meV per atom in nine of ten, but about one magnetic run in fifty ended in another state."}, "notes": ["The moments are spins alone, and a site's is that within a sphere whose radius is about 0.4 of its atom's shortest bond.", "A label such as Zr2 counts that element's sites, in the structure's order.", "The values with spin–orbit coupling rest on a further run, with no atom moved and the spins started along c. All the others leave it out.", "The polarisation is averaged over about 0.1 eV.", "The magnetic orders were compared without spin–orbit coupling, which is strong on Ir, and can change which is lowest.", "r²SCAN can give a metal moments that are too large, or that the real one lacks, and can choose the wrong order."], "caution": "Some of these results are doubtful; see the notes after them.", "values": {"magnetic_order": "ferromagnetic", "kind_of_order_is_decided_in_this_method": true, "net_moment_μB_per_formula_unit": 0.98, "magnetisation_T": 0.086, "site_moments_μB": {"Zr2": 0.04, "Ir1": 0.19, "Ir2": 0.16, "Ir3": 0.45, "Sn2": 0.03}, "spin_polarisation_at_fermi_level_percent": 86, "whole_band_gap_of_the_insulating_spin_eV": 0.67, "with_spin_orbit": {"sizes_of_spin_moments_μB": {"Ir": {"from": 0.14, "to": 0.41}}, "net_spin_moment_μB_per_formula_unit": 0.89}, "without_it_on_the_same_k_points": {"sizes_of_spin_moments_μB": {"Ir": {"from": 0.16, "to": 0.45}}, "net_spin_moment_μB_per_formula_unit": 0.99}, "list_of_orders": [{"order": "parallel spins", "energy_meV_per_magnetic_atom": 0}, {"order": "another order (0.3 μB on only 1/3 of the Ir)", "energy_meV_per_magnetic_atom": 16.1}, {"order": "spins opposed in 2/3 of the Ir3–Ir3 pairs at 4.55 Å (0.3 μB on only 1/3 of the Ir)", "energy_meV_per_magnetic_atom": 23}]}, "structure": {"cell": {"a": 4.547, "c": 22.301}, "sites": [["Zr", "3a", 0, 0, 0], ["Zr", "3a", 0, 0, 0.4928], ["Ir", "3a", 0, 0, 0.1221], ["Ir", "3a", 0, 0, 0.6204], ["Ir", "3a", 0, 0, 0.8729], ["Sn", "3a", 0, 0, 0.2505], ["Sn", "3a", 0, 0, 0.7438]], "relaxed_in": "r²SCAN", "starting_structure": "a guess, made by putting other elements into a structure that a learned potential had relaxed, and scaling its cell"}, "ground_state": {"method": "r²SCAN", "program": "dft", "energy_above_hull_meV_per_atom": 33}, "notes_on_the_results": {"notes": ["By their coarse meshes of k-points, the list's energies can be several meV off.", "This is the lowest state found from 17 collinear starts. The list's distances and energies, per magnetic atom, are from rougher runs with fewer k-points, on the structure relaxed from parallel spins. With the two compared states relaxed and with the full k-points, the best other state (spins opposed in none of the Ir3–Ir3 pairs at 4.55 Å and all of Ir2–Ir3 at 5.63 Å) lies 13.0 meV per magnetic atom higher. The list leaves out the state without moments, which lies at +27. The atoms that count as magnetic here are 1/3 of the Ir.", "It is a half-metal, with its gap in the minority spin. The polarisation's average reaches an edge of that gap, so the polarisation isn't a half-metal's 100% in the other spin, and the crystal may only be near one."]}}